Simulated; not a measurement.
{"material": "amorphous Mg₅₅Si₄₅ oxynitride with 22% N", "family": "silicate, aluminate and oxynitride glasses", "design": {"Al": 0, "Mg": 55, "Sr": 0, "La": 0, "Y": 0, "Sc": 0, "Ta": 0, "Ti": 0, "nitrogen": 22}, "nominal_atomic_percent": {"Mg": 23.85, "Si": 19.51, "O": 44.18, "N": 12.46}, "method": "One small cell of this glass, which a learned potential quenched from the melt. r²SCAN in the DFT code relaxed the atoms without spin, in a cell whose volume the potential had set, and HSE06 was run on the result. A gap lies between a cell's highest filled and lowest empty levels at Γ, so tail and defect states count. The formation energy is from the elements' crystals and O₂ and N₂ molecules, with no correction. The quench is many orders of magnitude faster than any real melt's, and the glass has no hydrogen or pores, so a deposited film may be denser or lighter. This composition may crystallise, unmix or lose nitrogen when it is really melted.", "check_against_measurements": "None of these values has been checked against measurements.", "atoms_in_the_cell": {"Mg": 19, "N": 10, "O": 36, "Si": 16}, "shows_crystalline_order": false, "formation_energy_ev_per_atom": -2.494, "r2scan_gap_ev": 3.504, "hse06_gap_ev": 4.411, "relaxation": {"converged": true, "steps": 5, "energy_change_ev": -0.1, "largest_force_left_ev_per_angstrom": 0.053}, "structure_from_the_learned_potential": {"cubic_cell_side_angstrom": 9.893, "positions_angstrom": {"Mg": [[4.836, 7.799, 6.135], [6.031, 3.142, 8.119], [5.438, 8.043, 9.227], [2.813, 3.319, 7.195], [0.836, 4.641, 9.564], [6.752, 9.622, 2.313], [1.512, 9.26, 0.005], [3.238, 5.574, 4.695], [4.029, 7.576, 2.145], [8.534, 5.114, 2.342], [4.848, 1.184, 5.366], [8.236, 9.448, 4.663], [6.097, 3.323, 2.515], [9.784, 2.994, 6.423], [0.307, 6.871, 7.717], [1.709, 9.851, 3.384], [7.951, 1.617, 0.601], [7.875, 5.513, 6.153], [1.189, 9.862, 6.448]], "N": [[0.435, 1.362, 0.307], [7.122, 0.954, 5.946], [2.161, 0.633, 8.158], [0.916, 1.986, 3.002], [4.526, 9.871, 9.363], [0.346, 9.143, 4.678], [8.727, 3.017, 4.701], [9.545, 1.151, 7.363], [6.494, 4.601, 9.512], [2.946, 3.893, 3.628]], "O": [[1.894, 8.419, 1.927], [9.779, 6.548, 2.49], [4.371, 2.12, 7.418], [6.435, 6.701, 5.682], [6.807, 5.476, 3.228], [4.311, 7.127, 7.873], [1.839, 6.909, 4.156], [4.809, 9.323, 2.061], [5.804, 1.653, 1.37], [8.735, 5.473, 7.912], [6.98, 8.217, 3.65], [1.925, 3.635, 1.063], [6.984, 3.728, 6.489], [4.298, 9.606, 6.587], [2.551, 5.976, 1.923], [1.063, 3.224, 8.222], [1.81, 6.107, 8.713], [3.091, 1.123, 4.302], [8.264, 0.771, 3.087], [9.86, 8.233, 9.199], [1.592, 7.89, 6.607], [4.605, 6.927, 3.991], [4.529, 4.262, 1.496], [7.652, 9.113, 7.958], [7.793, 9.465, 0.665], [7.429, 7.117, 9.475], [2.989, 1.263, 1.367], [7.302, 1.768, 8.648], [4.894, 6.694, 0.647], [3.932, 4.727, 8.927], [8.257, 3.086, 2.076], [9.046, 5.099, 0.461], [5.886, 2.574, 4.305], [3.116, 5.169, 6.553], [9.506, 6.539, 5.695], [1.658, 2.751, 5.692]], "Si": [[3.862, 0.576, 7.931], [3.244, 5.934, 7.985], [9.032, 2.199, 3.26], [0.73, 7.609, 5.232], [6.289, 6.789, 4.045], [4.538, 0.659, 1.012], [1.529, 2.035, 1.376], [7.181, 2.584, 5.319], [8.291, 8.526, 9.369], [0.8, 1.602, 8.537], [7.894, 5.502, 9.312], [5.049, 5.164, 0.184], [2.198, 2.498, 4.192], [1.364, 6.978, 2.551], [7.875, 0.805, 7.469], [2.997, 4.394, 2.077]]}}, "structure_relaxed_by_dft": {"cubic_cell_side_angstrom": 9.893, "positions_angstrom": {"Mg": [[4.84, 7.817, 6.152], [6.053, 3.124, 8.115], [5.447, 8.053, 9.217], [2.813, 3.29, 7.182], [0.819, 4.631, 9.536], [6.768, 9.603, 2.31], [1.484, 9.258, 0.009], [3.252, 5.561, 4.696], [4.029, 7.572, 2.152], [8.535, 5.126, 2.356], [4.864, 1.197, 5.369], [8.25, 9.484, 4.665], [6.101, 3.311, 2.52], [9.813, 2.959, 6.392], [0.301, 6.878, 7.706], [1.675, 9.844, 3.39], [7.958, 1.619, 0.608], [7.883, 5.494, 6.146], [1.204, 9.836, 6.469]], "N": [[0.409, 1.373, 0.296], [7.104, 0.978, 5.955], [2.167, 0.632, 8.174], [0.907, 1.983, 3.0], [4.57, 9.886, 9.355], [0.348, 9.136, 4.702], [8.717, 3.041, 4.696], [9.552, 1.126, 7.355], [6.502, 4.6, 9.516], [2.94, 3.885, 3.62]], "O": [[1.922, 8.405, 1.939], [9.767, 6.569, 2.501], [4.375, 2.117, 7.412], [6.437, 6.708, 5.704], [6.823, 5.5, 3.254], [4.308, 7.128, 7.874], [1.849, 6.901, 4.155], [4.811, 9.315, 2.058], [5.793, 1.656, 1.392], [8.731, 5.472, 7.921], [6.966, 8.23, 3.68], [1.915, 3.628, 1.05], [6.969, 3.736, 6.492], [4.284, 9.613, 6.583], [2.549, 5.98, 1.916], [1.069, 3.217, 8.198], [1.803, 6.1, 8.709], [3.103, 1.11, 4.27], [8.246, 0.798, 3.088], [9.844, 8.241, 9.177], [1.621, 7.862, 6.603], [4.611, 6.93, 4.0], [4.524, 4.284, 1.502], [7.637, 9.106, 7.948], [7.78, 9.475, 0.653], [7.412, 7.126, 9.486], [2.979, 1.247, 1.349], [7.312, 1.764, 8.66], [4.893, 6.704, 0.641], [3.924, 4.73, 8.927], [8.248, 3.101, 2.068], [9.048, 5.111, 0.47], [5.884, 2.595, 4.315], [3.118, 5.155, 6.558], [9.521, 6.534, 5.694], [1.682, 2.714, 5.672]], "Si": [[3.863, 0.58, 7.938], [3.238, 5.934, 7.981], [9.013, 2.22, 3.256], [0.743, 7.608, 5.24], [6.296, 6.801, 4.076], [4.548, 0.653, 1.012], [1.514, 2.021, 1.368], [7.176, 2.6, 5.326], [8.275, 8.533, 9.362], [0.798, 1.593, 8.529], [7.896, 5.512, 9.317], [5.052, 5.169, 0.173], [2.206, 2.477, 4.172], [1.36, 6.976, 2.56], [7.873, 0.805, 7.47], [2.983, 4.394, 2.068]]}}, "run_times": ["a learned potential's quench at 7 K/ps in LAMMPS, 4 melts to a run, 4 runs (399 to 401 atoms): 3,818 to 4,095 s each on 4 vCPUs (AMD EPYC).", "a learned potential's quench of 6 small cells in LAMMPS (81 atoms): 373 s on 4 vCPUs (AMD EPYC).", "r²SCAN relaxation, 6 runs (78 to 81 atoms): 22 to 26 s each on 16 vCPUs (AMD EPYC, Intel Xeon).", "r²SCAN single point, 6 runs (78 to 81 atoms): 5 to 11 s each on 16 vCPUs (AMD EPYC, Intel Xeon).", "HSE06 single point, 6 runs (78 to 81 atoms): 19 to 24 s each on 16 vCPUs (AMD EPYC)."]}